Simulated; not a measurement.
{"series": "The wires of Re (hcp) along [0001]", "what_changes": "the diameter, and with it the cross-section's shape and any surplus element", "about": "These values are gathered from the members' own records, and the series may have further members that aren't given here. A pair of members is compared in the methods that have both. The methods disagree on it if two put it in opposite orders, each by more than any stated margin, and it's otherwise too close to tell if one is within that margin. Signs are counted likewise. A percentage is null where the mean size is within the margin. Agreement between methods doesn't show that they're right.", "quantities": [{"quantity": "the ballistic conductance per area along [0001], in 1/(fΩ m²)", "methods_and_checks": [{"for": ["0.46 nm, of Re5", "0.74 nm, of Re13"], "about": "Plane-wave DFT in VASP, for perfect, free-standing cuts through the crystal, relaxed in r²SCAN in their shortest repeat, and scaled to each other method's lattice. Sizes are nominal. The ballistic conductance counts the open channels at 300 K, and isn't a resistivity. It hasn't been checked against measurements."}, {"for": ["0.65 nm, of Re10", "1.00 nm, of Re24", "1.25 nm, of Re37"], "about": "Plane-wave DFT in VASP, for perfect, free-standing cuts through the crystal, relaxed in r²SCAN in their shortest repeat, and scaled to each other method's lattice. PBEsol+SOC has spin–orbit coupling. Sizes are nominal. The ballistic conductance counts the open channels at 300 K, and isn't a resistivity. It hasn't been checked against measurements."}], "members": [{"member": "0.46 nm, of Re5", "note": "The density hadn't fully settled in the relaxation's last step, so the structure and the moments that are listed with it are less sure. It has moments in r²SCAN, unlike the bulk in these runs. r²SCAN tends to overestimate a metal's moments, so they may be too large or spurious. In r²SCAN it has a gap, so only thermal carriers conduct, and their number is very unsure, as these functionals usually underestimate gaps. The work function is then counted from within that gap. In r²SCAN a start from larger moments didn't settle or gave no result. In PBEsol and RPBE the conductance changes by over half within 0.1 eV of the chemical potential, so a small error in the levels would move it much.", "r²SCAN": 0.0609, "PBEsol": 0.335, "RPBE": 0.32}, {"member": "0.65 nm, of Re10", "r²SCAN": 1.41, "PBEsol": 1.42, "RPBE": 1.39, "PBEsol+SOC": 1.44}, {"member": "0.74 nm, of Re13", "note": "It has moments in r²SCAN, unlike the bulk in these runs. r²SCAN tends to overestimate a metal's moments, so they may be too large or spurious.", "r²SCAN": 0.856, "PBEsol": 0.864, "RPBE": 0.832}, {"member": "1.00 nm, of Re24", "r²SCAN": 0.903, "PBEsol": 1.0, "RPBE": 0.925, "PBEsol+SOC": 0.896}, {"member": "1.25 nm, of Re37", "r²SCAN": 0.734, "PBEsol": 0.775, "RPBE": 0.734, "PBEsol+SOC": 0.634}], "agreement": {"margin": 0.05, "all methods": {"on_each_member's_sign": {"agree": 5, "disagree": 0}, "on_each_pair's_order": {"agree": 9, "disagree": 0, "too_close_to_tell": 1}}, "PBEsol against r²SCAN": {"on_each_member's_sign": {"agree": 5, "disagree": 0}, "on_each_pair's_order": {"agree": 9, "disagree": 0, "too_close_to_tell": 1}, "mean_difference": 0.086, "mean_absolute_difference_as_percent_of_the_mean_size": 10.9, "mean_absolute_difference_in_changes_between_members_as_percent_of_their_mean_size": 21.6}, "RPBE against r²SCAN": {"on_each_member's_sign": {"agree": 5, "disagree": 0}, "on_each_pair's_order": {"agree": 9, "disagree": 0, "too_close_to_tell": 1}, "mean_difference": 0.0474, "mean_absolute_difference_as_percent_of_the_mean_size": 8.2, "mean_absolute_difference_in_changes_between_members_as_percent_of_their_mean_size": 21.2}, "PBEsol+SOC against r²SCAN": {"on_each_member's_sign": {"agree": 3, "disagree": 0}, "on_each_pair's_order": {"agree": 3, "disagree": 0}, "mean_difference": -0.0257, "mean_absolute_difference_as_percent_of_the_mean_size": 4.5, "mean_absolute_difference_in_changes_between_members_as_percent_of_their_mean_size": 19.2}}}, {"quantity": "the excess energy over the bulk and any surplus element, for the nominal surface, in J/m²", "methods_and_checks": [{"for": ["0.46 nm, of Re5", "0.74 nm, of Re13"], "about": "Plane-wave DFT in VASP, for perfect, free-standing cuts through the crystal, relaxed in r²SCAN in their shortest repeat, and scaled to each other method's lattice. Sizes are nominal. The ballistic conductance counts the open channels at 300 K, and isn't a resistivity. It hasn't been checked against measurements."}, {"for": ["0.65 nm, of Re10", "1.00 nm, of Re24", "1.25 nm, of Re37"], "about": "Plane-wave DFT in VASP, for perfect, free-standing cuts through the crystal, relaxed in r²SCAN in their shortest repeat, and scaled to each other method's lattice. PBEsol+SOC has spin–orbit coupling. Sizes are nominal. The ballistic conductance counts the open channels at 300 K, and isn't a resistivity. It hasn't been checked against measurements."}], "members": [{"member": "0.46 nm, of Re5", "note": "The density hadn't fully settled in the relaxation's last step, so the structure and the moments that are listed with it are less sure. It has moments in r²SCAN, unlike the bulk in these runs. r²SCAN tends to overestimate a metal's moments, so they may be too large or spurious. In r²SCAN it has a gap, so only thermal carriers conduct, and their number is very unsure, as these functionals usually underestimate gaps. The work function is then counted from within that gap. In r²SCAN a start from larger moments didn't settle or gave no result. In PBEsol and RPBE the conductance changes by over half within 0.1 eV of the chemical potential, so a small error in the levels would move it much.", "r²SCAN": 3.79, "PBEsol": 4.04, "RPBE": 3.34}, {"member": "0.65 nm, of Re10", "r²SCAN": 3.45, "PBEsol": 3.66, "RPBE": 3.01}, {"member": "0.74 nm, of Re13", "note": "It has moments in r²SCAN, unlike the bulk in these runs. r²SCAN tends to overestimate a metal's moments, so they may be too large or spurious.", "r²SCAN": 3.46, "PBEsol": 3.67, "RPBE": 3.04}, {"member": "1.00 nm, of Re24", "r²SCAN": 3.36, "PBEsol": 3.56, "RPBE": 2.94}, {"member": "1.25 nm, of Re37", "r²SCAN": 3.27, "PBEsol": 3.48, "RPBE": 2.87}], "agreement": {"margin": 0.03, "all methods": {"on_each_member's_sign": {"agree": 5, "disagree": 0}, "on_each_pair's_order": {"agree": 9, "disagree": 0, "too_close_to_tell": 1}}, "PBEsol against r²SCAN": {"on_each_member's_sign": {"agree": 5, "disagree": 0}, "on_each_pair's_order": {"agree": 9, "disagree": 0, "too_close_to_tell": 1}, "mean_difference": 0.216, "mean_absolute_difference_as_percent_of_the_mean_size": 6.2, "mean_absolute_difference_in_changes_between_members_as_percent_of_their_mean_size": 8.8}, "RPBE against r²SCAN": {"on_each_member's_sign": {"agree": 5, "disagree": 0}, "on_each_pair's_order": {"agree": 9, "disagree": 0, "too_close_to_tell": 1}, "mean_difference": -0.426, "mean_absolute_difference_as_percent_of_the_mean_size": 12.3, "mean_absolute_difference_in_changes_between_members_as_percent_of_their_mean_size": 10.5}}}]}